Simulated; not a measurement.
{"formula": "Ba4RhSbO8", "space_group": "Cmmm", "property": "orbital make-up of the electronic states", "method": {"name": "r²SCAN, with Löwdin's projections of the states", "program": "our DFT code", "known_error": "In our tests on 61 crystals, our DFT code and VASP agreed within 0.05 eV on a centre and 1 point on a share nine times in ten, but another choice of orbitals often changes a share by 10 to 60% of itself, and typically moves a centre by 0.1 eV, or by 0.3 for an early metal's d and 0.7 for a metal's p."}, "notes": ["Our DFT code projects the states on free atoms' orbitals, made orthogonal by Löwdin's method, and our own script averages over energy, so counts and shares are approximate.", "A shell's centre is the mean energy of the middle 80% of its filled states, over all its element's atoms, and its marks are the means around their 10% and 90% points. Its count includes its share of the bonds, so a formally empty shell has one too.", "What a shell has below the lowest energy that is counted, as in the 2s bands of N, O and F, is left out, so its count can be short.", "Energies are from the valence-band top, and states are counted down to −12 eV, or −17 for Ba 5p and Sb 5s. A shell may have gaps between its marks, so its centre is a mean and needn't be a level. Weight in a distant band can pull a mark far out, and the centre too.", "The shares of the highest filled and the lowest empty state are means over any states that are degenerate with them. Those within 0.3 eV can differ, since a flatter band nearby can outweigh that state.", "The rest of the states lies in shells that aren't named, such as most elements' outer s, or in no orbital, as between the atoms. Most metals' empty p shells aren't projected on, so their neighbours' counts and shares take in part of that weight.", "The empty d shell of Ba is projected on for the shares, and not for the counts.", "The d shell of Ba is wide enough to take in part of the neighbours' states, so its weight in the filled states can be too high.", "These states are calculated without spin–orbit coupling, which would split Ba 5p and Sb 5p."], "caution": "The crystal's structure or ground state is in some doubt; see the notes after the results.", "values": {"filled_shells": {"Ba 5p": {"electrons_per_atom": 5.9, "centre_eV": -11.9, "lower_mark_eV": -12.4, "upper_mark_eV": -10.7}, "Rh 4d": {"electrons_per_atom": 7.3, "centre_eV": -2.25, "lower_mark_eV": -5.2, "upper_mark_eV": -0.2}, "Sb 5s": {"electrons_per_atom": 0.7, "centre_eV": -9.39, "lower_mark_eV": -9.8, "upper_mark_eV": -8.5}, "Sb 5p": {"electrons_per_atom": 1.0, "centre_eV": -6.09, "lower_mark_eV": -6.9, "upper_mark_eV": -4.2}, "O 2p": {"electrons_per_atom": 5.2, "centre_eV": -3.12, "lower_mark_eV": -5.9, "upper_mark_eV": -1.4}}, "shares_within_0.3_eV_of_the_valence_band_top_percent": {"Rh 4d": 54, "O 2p": 38, "Ba 5d": 5, "the rest": 2}, "shares_within_0.3_eV_of_the_conduction_band_bottom_percent": {"Rh 4d": 51, "O 2p": 21, "Sb 5s": 14, "Ba 5d": 2, "Sb 5p": 1, "the rest": 11}, "shares_of_the_highest_filled_state_percent": {"O 2p": 49, "Rh 4d": 48, "Ba 5d": 1, "the rest": 3}, "shares_of_the_lowest_empty_state_percent": {"Rh 4d": 50, "O 2p": 22, "Sb 5s": 15, "Ba 5d": 3, "the rest": 10}}, "structure": {"cell": {"a": 5.76, "b": 13.321, "c": 5.76}, "sites": [["Ba", "4i", 0, 0.3535, 0], ["Ba", "4j", 0, 0.144, 0.5], ["Rh", "2a", 0, 0, 0], ["Sb", "2c", 0.5, 0, 0.5], ["O", "4i", 0, 0.158, 0], ["O", "4j", 0, 0.3509, 0.5], ["O", "8o", 0.2535, 0, 0.2576]], "relaxed_in": "r²SCAN", "starting_structure": "a guess, made by putting other elements into another crystal's structure, and relaxing or resizing it with learned potentials"}, "ground_state": {"method": "r²SCAN", "program": "our DFT code", "energy_above_hull_meV_per_atom": 0, "magnetic_order": "none"}, "notes_on_the_results": {"notes": ["The highest energy at which Ba 5p holds most of the states is −11.42 eV, and the next band begins 1.65 eV above that.", "The remaining notes are on the crystal's structure and ground state.", "In our tests on compounds of Rh, Ir, Pd, Pt or Au with oxygen or a halogen, so narrow a gap in r²SCAN was typically 45 to 65% narrower than HSE06's, which may itself be too wide."]}, "run_times": {"this_property": ["Our DFT code, r²SCAN single point with density of states, 2 runs (14 atoms, 180 k-points, 1,210-point k-mesh for the density of states): 28 to 30 s each on 16 vCPUs (AMD EPYC).", "Of these, the runs added for the analysis of the shells (methods run: r²SCAN) used 8.0 vCPU-minutes.", "Of these, the runs added for the analysis of the band edges (methods run: r²SCAN) used 7.5 vCPU-minutes.", "A calculation may also rest on runs that weren't added for it."]}}